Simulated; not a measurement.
{"material": "Cmc2₁ Ca₃Ti₂O₇(100) on Cmc2₁ Bi₂GeO₅(100)", "family": "junctions of semiconductors and insulators", "design": {"substrate": "Bi2GeO5", "film": "Ca3Ti2O7", "fit": 1}, "method": "One abrupt interface between two stoichiometric slabs in vacuum, at 0 K, with the film strained to the substrate. Indices are on the axes of each space group's standard setting. Each crystal was relaxed beforehand in r²SCAN+rVV10 in VASP. The learned potential PET-MAD ranked its faces and endings, and with D3 chose the arrangement, and but for magnetic metals and some other magnets set the film's thinning and inner displacements and each slab's far face, which DFT holds as they are. r²SCAN+rVV10 in our DFT code (PAW, 480 eV, dipole correction) relaxed up to 6 Å on each side of the interface, and the same atoms of each slab alone, for up to three pairs of endings. The values are those of the pair with the highest work of separation less the cost of its two cuts, which is the potential's less what the bare slabs gain in DFT. Band edges are those of the unstrained bulk crystals in HSE06, plus any spin–orbit shift, lined up by the atoms' potentials in each slab's middle, and followed to the interface along any field there. The spin–orbit shifts of Bi₂GeO₅ are HSE06's own, on that build. They're how far the whole zone's edges move, against the mean potential, when the coupling is turned on.", "check_against_measurements": {"summary": "The valence offsets were compared with published measurements on 103 pairs, whatever face was measured, and the conduction offsets on 40, many of them derived from measured gaps. They were 0.91 and 0.93 eV off (root mean square). Half of the valence offsets were within 0.38 eV, but 19 missed by over 1 eV, and the worst by 3.9 eV. Sorted afterwards, those with a face that is said to be made neutral by a partly filled plane, or with a warning of a field, did no better than predicting no change, and those with a gap of over 6 eV were about 1.2 eV off. The work and the dipole are unchecked. About a fifth of the library was added after this comparison: most of its magnets, ordered alloys and semimetals, every crystal of over 24 atoms, and those with Pr, Nd or a noble gas.", "properties": {"valence offset": {"bar": "missed, with a mean error in a change of 0.92 eV, against a bar of 0.35 and 1.76 for predicting no change", "least_change_taken_as_resolved": "0.95 eV"}, "conduction offset": {"bar": "missed, with a mean error in a change of 0.70 eV, against a bar of 0.35 and 1.42 for predicting no change", "least_change_taken_as_resolved": "0.95 eV"}}}, "known_limit": "Our DFT code often warns that a k-mesh, which is shifted off Γ, lacks the crystal's symmetry. For 107 bulk crystals with that warning, the HSE06 gaps were within 0.1 eV of VASP's. Its effect on the slabs is untested.", "warnings": ["Nothing tests how far the two crystals would react in time, or whether this interface could be grown. Other faces, endings or oxygen contents can give very different values."], "caution": "Some of these results are doubtful; see the notes after them.", "substrate": {"formula": "Bi2GeO5", "space_group": "Cmc2_1", "lattice_lengths_A": [15.671, 5.484, 5.356], "face": "(100)", "cells_in_the_ending": 1, "outer_planes_before_relaxing": "O₂, Bi₂ at 1.3 Å, O₂ at 2.4 Å (the cut goes through a plane of O₄, and leaves it partly filled, with O₂)", "on_the_relaxed_bare_face": "each element's outermost atom lies at a depth of 0.0 Å for O, 0.9 Å for Bi and 3.5 Å for Ge", "hse06_gap_eV": 3.43, "r2scan_rvv10_gap_without_spin_orbit_coupling_eV": 2.92, "spin_orbit_coupling_included": true, "bare_ionisation_energy_eV": 8.16, "bare_electron_affinity_eV": 4.72}, "film": {"formula": "Ca3Ti2O7", "space_group": "Cmc2_1", "lattice_lengths_A": [19.41, 5.4, 5.436], "face": "(100)", "cells_in_the_ending": 1, "outer_planes_before_relaxing": "Ca₂O₂, Ti₂O₂ at 1.8 Å, O₂ at 2.2 Å", "on_the_relaxed_bare_face": "each element's outermost atom lies at a depth of 0.0 Å for O, 0.2 Å for Ca and 1.9 Å for Ti", "note": "The lattice lengths are the unstrained crystal's, and the bare levels the strained film's.", "hse06_gap_eV": 4.03, "r2scan_rvv10_gap_without_spin_orbit_coupling_eV": 2.87, "spin_orbit_coupling_included": false, "bare_ionisation_energy_eV": 5.34, "bare_electron_affinity_eV": 1.32}, "fit": "1 cell of Ca₃Ti₂O₇(100) on 1 of Bi₂GeO₅(100), with [010] along [001], in 29.4 Å² and 96 atoms; the film is strained by +0.9% and −0.8% in the plane and +0.1% along its normal", "values": {"valence_offset_eV": 0.13, "conduction_offset_eV": 0.73, "work_of_separation_J_per_m2": 1.63, "shortest_distance_across_A": 2.2, "interface_dipole_eV": -2.68, "alignment": "between types I and II, as the two valence edges are nearly level"}, "standard_errors": {}, "definitions": {"valence_offset_eV": "The film's valence edge less the substrate's.", "conduction_offset_eV": "The film's conduction edge less the substrate's.", "work_of_separation_J_per_m2": "The energy to part the interface into two relaxed slabs, with the film still strained.", "shortest_distance_across_A": "The shortest distance between an atom of the substrate and one of the film.", "interface_dipole_eV": "How far joining raises the film's levels against the substrate's, from where a common vacuum level puts them."}, "search": ["the learned potential PET-MAD, with D3's dispersion, relaxed 32 placings, and has a work of separation of 1.66 J/m² for this one", "Bi₂GeO₅ ends, before relaxing and in one cell of its face, in O₂, Bi₂ at 1.3 Å, O₂ at 2.4 Å (the cut goes through a plane of O₄, and leaves it partly filled, with O₂)", "Ca₃Ti₂O₇ ends, before relaxing and in one cell of its face, in Ca₂O₂, Ti₂O₂ at 1.8 Å, O₂ at 2.2 Å"], "other_endings": [], "bonding": "shortest distance across 2.20 Å (Ca–O, the film's atom first); contacts within 1.17 times their covalent radii and 0.7 Å of both atoms' shortest: Ca–O 6.8 per nm² at 2.20–2.22 Å", "structure": {"cell_A": [[5.356, 0.0, 0.0], [0.0, 5.484, 0.0], [0.0, 0.0, 56.0]], "symbols": "O O Bi Bi O O Ge Ge O O O O Bi Bi O O O O Bi Bi O O Ge Ge O O O O Bi Bi O O O O Bi Bi O O Ge Ge O O O O Bi Bi O O O O Ca Ca O O Ti Ti O O Ca Ca O O O O Ti Ti O O Ca Ca O O O O Ca Ca O O Ti Ti O O Ca Ca O O O O Ti Ti O O Ca Ca O O", "substrate_atoms": 48, "positions_from_the_learned_potential_A": [[1.81, 4.87, 7.21], [4.49, 0.64, 7.21], [5.33, 4.47, 8.1], [2.65, 1.03, 8.11], [3.41, 5.01, 9.59], [0.73, 0.48, 9.59], [0.23, 1.7, 10.71], [2.9, 3.8, 10.71], [3.95, 2.35, 10.42], [1.27, 3.14, 10.42], [0.36, 1.16, 12.36], [3.04, 4.34, 12.36], [2.69, 1.23, 13.36], [0.02, 4.26, 13.36], [4.14, 0.05, 14.63], [1.46, 5.43, 14.63], [1.46, 2.69, 14.66], [4.14, 2.79, 14.66], [0.02, 1.52, 15.93], [2.69, 3.97, 15.93], [3.13, 1.81, 17.04], [0.45, 3.68, 17.04], [0.17, 4.46, 18.56], [2.84, 1.03, 18.56], [3.81, 4.99, 18.56], [1.13, 0.49, 18.56], [0.45, 3.68, 20.08], [3.13, 1.81, 20.08], [2.69, 3.97, 21.19], [0.02, 1.52, 21.19], [4.14, 2.79, 22.46], [1.46, 2.69, 22.46], [1.46, 5.43, 22.49], [4.14, 0.05, 22.49], [0.02, 4.26, 23.76], [2.69, 1.23, 23.76], [3.02, 4.27, 24.74], [0.35, 1.22, 24.77], [0.26, 1.71, 26.42], [2.94, 3.82, 26.42], [4.0, 2.4, 26.78], [1.32, 3.14, 26.78], [0.83, 0.47, 27.5], [3.53, 5.08, 27.44], [2.62, 1.12, 29.01], [5.32, 4.4, 28.96], [4.6, 0.73, 29.74], [1.98, 4.73, 29.66], [2.74, 4.26, 48.79], [4.72, 1.51, 48.79], [2.48, 1.09, 48.58], [4.98, 3.83, 48.58], [1.3, 2.5, 47.17], [0.8, 5.24, 47.17], [2.39, 4.05, 46.93], [5.07, 1.31, 46.94], [3.48, 0.27, 46.63], [3.98, 3.01, 46.63], [5.05, 4.32, 44.97], [2.41, 1.58, 44.98], [0.09, 1.28, 44.99], [2.01, 4.02, 44.99], [3.94, 2.97, 43.37], [3.51, 0.23, 43.37], [5.06, 1.32, 43.07], [2.39, 4.06, 43.07], [0.84, 5.28, 42.82], [1.27, 2.54, 42.82], [5.04, 3.87, 41.35], [2.42, 1.13, 41.35], [4.73, 1.49, 41.16], [2.73, 4.23, 41.16], [0.05, 4.23, 39.12], [2.05, 1.49, 39.12], [5.09, 1.13, 38.93], [2.36, 3.87, 38.94], [3.94, 2.54, 37.46], [3.51, 5.28, 37.46], [5.07, 4.06, 37.22], [2.39, 1.32, 37.22], [0.83, 0.23, 36.92], [1.26, 2.97, 36.92], [2.38, 4.32, 35.29], [5.11, 1.59, 35.28], [2.75, 1.24, 35.3], [4.71, 4.07, 35.31], [1.25, 2.93, 33.69], [0.87, 0.19, 33.53], [2.44, 1.41, 33.37], [5.06, 4.15, 33.35], [3.55, 5.31, 33.11], [3.93, 2.55, 33.31], [2.33, 3.96, 31.72], [5.19, 1.44, 31.74], [2.17, 1.63, 31.44], [5.27, 3.88, 31.47]], "relaxed_positions_A": [[1.81, 4.87, 7.21], [4.49, 0.64, 7.21], [5.33, 4.47, 8.1], [2.65, 1.03, 8.11], [3.41, 5.01, 9.59], [0.73, 0.48, 9.59], [0.23, 1.7, 10.71], [2.9, 3.8, 10.71], [3.95, 2.35, 10.42], [1.27, 3.14, 10.42], [0.36, 1.16, 12.36], [3.04, 4.34, 12.36], [2.69, 1.23, 13.36], [0.02, 4.26, 13.36], [4.14, 0.05, 14.63], [1.46, 5.43, 14.63], [1.46, 2.69, 14.66], [4.14, 2.79, 14.66], [0.02, 1.52, 15.93], [2.69, 3.97, 15.93], [3.13, 1.81, 17.04], [0.45, 3.68, 17.04], [0.17, 4.46, 18.56], [2.84, 1.03, 18.56], [3.81, 4.99, 18.56], [1.13, 0.49, 18.56], [0.45, 3.68, 20.08], [3.13, 1.81, 20.08], [2.69, 3.97, 21.19], [0.02, 1.52, 21.19], [4.14, 2.79, 22.46], [1.46, 2.69, 22.46], [1.46, 5.43, 22.49], [4.14, 0.05, 22.49], [0.02, 4.26, 23.76], [2.69, 1.23, 23.76], [2.99, 4.29, 24.71], [0.33, 1.2, 24.74], [0.23, 1.7, 26.4], [2.91, 3.82, 26.39], [3.97, 2.39, 26.73], [1.29, 3.13, 26.73], [0.79, 0.47, 27.48], [3.49, 5.07, 27.42], [2.59, 1.11, 28.99], [5.28, 4.39, 28.96], [4.57, 0.72, 29.72], [1.94, 4.72, 29.64], [2.72, 4.25, 48.77], [4.7, 1.51, 48.77], [2.46, 1.08, 48.56], [4.96, 3.82, 48.56], [1.28, 2.49, 47.15], [0.78, 5.24, 47.15], [2.37, 4.04, 46.92], [5.05, 1.3, 46.92], [3.46, 0.27, 46.61], [3.96, 3.01, 46.61], [5.03, 4.32, 44.96], [2.39, 1.58, 44.96], [0.07, 1.28, 44.97], [1.99, 4.02, 44.97], [3.92, 2.97, 43.35], [3.5, 0.23, 43.35], [5.04, 1.31, 43.05], [2.37, 4.05, 43.05], [0.82, 5.28, 42.8], [1.25, 2.54, 42.8], [5.02, 3.87, 41.34], [2.4, 1.12, 41.33], [4.71, 1.49, 41.15], [2.71, 4.23, 41.15], [0.03, 4.23, 39.11], [2.03, 1.49, 39.11], [5.07, 1.13, 38.92], [2.34, 3.87, 38.92], [3.92, 2.54, 37.45], [3.49, 5.28, 37.44], [5.05, 4.06, 37.2], [2.37, 1.32, 37.2], [0.82, 0.23, 36.9], [1.24, 2.97, 36.9], [2.35, 4.32, 35.28], [5.09, 1.59, 35.27], [2.72, 1.23, 35.28], [4.69, 4.07, 35.28], [1.23, 2.93, 33.66], [0.85, 0.19, 33.51], [2.42, 1.4, 33.35], [5.03, 4.15, 33.33], [3.53, 5.3, 33.09], [3.91, 2.54, 33.29], [2.31, 3.96, 31.69], [5.17, 1.44, 31.72], [2.15, 1.62, 31.41], [5.24, 3.88, 31.44]], "largest_force_eV_per_A": 0.03}, "notes_on_the_results": {"warnings": ["Bi₂GeO₅'s bare levels, and so the dipole, are those of its partly filled plane, and may be far from a real surface's. So may the line-up, where the crystals hardly bond.", "In the joined cell, through much of the slab of Bi₂GeO₅, some distances between neighbours have changed by about 0.4 Å beyond any strain, so it may no longer have the structure that is named.", "The comparison with measurements had no search of the whole zone, and took every spin–orbit shift from r²SCAN, so it doesn't test how the edges of Bi₂GeO₅ are found here."]}, "run_times": ["structure search with the learned potential PET-MAD and D3 (96 atoms): 147 s on 16 vCPUs (Intel Xeon).", "r²SCAN+rVV10 potentials and edges of a bulk crystal in our DFT code, 2 runs (16 to 24 atoms): 9 to 19 s each on 16 vCPUs (AMD EPYC).", "HSE06 band edges of a bulk crystal in our DFT code (16 atoms): 34 s on 16 vCPUs (Intel Xeon).", "HSE06 band edges of a bulk crystal in our DFT code (24 atoms): 19 s on 60 vCPUs (AMD EPYC).", "r²SCAN+rVV10 relaxation of a slab in our DFT code, 3 runs (48 to 96 atoms): 69 to 870 s each on 16 vCPUs (Intel Xeon).", "r²SCAN+rVV10 single point of a slab in our DFT code, 3 runs (48 to 96 atoms): 30 to 275 s each on 16 vCPUs (Intel Xeon).", "HSE06 band edges of Bi₂GeO₅, at listed points and over the zone, in our DFT code (16 atoms): 24 s on 16 vCPUs (Intel Xeon).", "HSE06 band edges of Bi₂GeO₅ over the zone, without and with spin–orbit coupling, each started from r²SCAN, in our DFT code (16 atoms): 368 s on 16 vCPUs (Intel Xeon).", "HSE06 band edges of Ca₃Ti₂O₇, at listed points and over the zone, in our DFT code (24 atoms): 31 s on 16 vCPUs (AMD EPYC)."]}